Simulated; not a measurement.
{"property": "local vibrational modes of a defect", "host": "monoclinic HfO₂", "formula": "HfO2", "defect": "Nb on a site of Hf paired with Si on a site of Hf", "symbol": "Nb_Hf–Si_Hf", "charge": "+1", "space_group_of_the_host": "P2_1/c", "series": ["Local modes of Si on a site of Hf paired with another defect, in monoclinic HfO₂", "Local modes of Nb_Hf–Si_Hf in monoclinic HfO₂, by charge", "Local modes of Nb_Hf–Si_Hf(+1) across hosts"], "method": "Every value is calculated by DFT, and not measured, in the plane-wave PAW program VASP 6.6.1, and is in the meta-GGA r²SCAN unless it's under another method's name. The cell has 96 sites, on the lattice of r²SCAN in our DFT code, with one mean-value k-point, a cutoff of 500 eV and the PAW files Hf_sv_GW, Nb_sv_GW, O_GW_new and Si. Its charge has a uniform background, and its forces no correction for that. Each run began with a rough one in PBEsol, from neutral atoms, whose mismatch in charge can set off a BRMIX warning there. The form and spin that it starts from were the lowest at this charge in HSE06, in a search of many sites, shapes and spins in our DFT code, on an earlier build, in which this charge is stable for some Fermi levels. That leaves out states whose carrier spreads into the host's bands. Such a search misses a lower form in about 4% of cases. r²SCAN relaxed that start, and moved the light atom (Si#1) by ±0.02 Å along three axes. The other force constants began as the perfect supercell's in r²SCAN, with guessed springs for new bonds. Those that a local mode needs were then calculated, by further moves along it, until at least 95% of it lay along calculated moves. That analysis is by our own code. To compare methods, the screened hybrid HSE06 and the GGAs PBEsol and RPBE were each set to relax the defect in that cell, and to move it there along the highest of those modes, up to three (only the highest of a degenerate set), allowing for a small change in their shape. All keep that one lattice. Each method's own would change its values. There is no dispersion term, spin–orbit coupling, temperature or zero-point expansion of the lattice.", "lab_check": "For modes of heavier atoms, r²SCAN passed a check against 45 measured lines in semiconductors, with none in an oxide. It found no mode for one. Its harmonic values of the rest were 2.0% off on average and 9% at worst, and its changes between defects in one host were 8% off, with the right sign in 269 of the 270 that were over 3%. HSE06 was about 2% off, and PBEsol and RPBE 3 to 4% too low. Over both H and heavier atoms, 45 isotope shifts were 4.6% off. Most of the measured lines were read in abstracts, reviews and tables, and no mode in a gap of the host's bands was among them.", "known_error": "In 95 defects in oxides, nitrides and other crystals with wide gaps, a cell of about twice this size changed local modes by 0.5% on average and 2.6% at most, but for one that relaxed otherwise. A 2×2×2 k-mesh changed those of about 120 defects by 0.2% on average and 3% at most. Harder PAW files at 950 eV changed 115 defects' modes by 0.5% on average and 7% at most. Moving every atom changed three defects' by at most 0.2%. A mode near a band's edge can count as local in one cell and not in another, and one can be missed if it's weakly localised, above all in a gap, or if it lies mostly on a displaced neighbour. Under 1,000 cm⁻¹ HSE06's values, which come from its forces, are now and then rough. ", "definitions": "A local mode here lies outside the perfect crystal's phonon bands (over 1% above their top, or in a gap and 2.5% clear of them), and has at least 30% of its kinetic energy on the light atoms and their neighbours. The defect's other atoms may have modes of their own, which are given apart, and only where they were calculated and lie over 2% above the bands. The point group is that of the atoms within about 3 Å of the defect, to 0.05 Å. Modes that it makes degenerate are given as one, at their mean, since the cell's shape and its k-points can split them, and can lower the point group too. Wavenumbers are harmonic unless they're called anharmonic, and are for each element's commonest isotope. Whether a mode shows in infrared absorption or Raman scattering isn't calculated. A light atom's force constants and own wavenumbers are with every other atom held, along its three principal axes, and aren't lines of a spectrum. Its quartiles are those of the wavenumbers among which its kinetic energy along that axis is shared once all atoms move. Inside the host's bands these are rough, since they rest mostly on the perfect crystal's force constants, and are no sharp lines. A small v is a vacancy.", "structure_in_r²SCAN": {"shape": "One Si lies 0.55 Å from a 7-fold site of Hf, with 4 O at 1.64 to 1.72 Å. One Nb lies on a 7-fold site of Hf, with 7 O at 1.94 to 2.23 Å. Those two atoms are 3.83 Å apart.", "point_group": "C1", "atoms_Å": {"Si#1": "0.000 0.000 0.000", "O#2": "1.265 -1.000 0.300", "O#3": "0.581 1.367 -0.740", "O#4": "-1.038 -0.906 -0.983", "O#5": "0.034 0.596 1.609", "Nb#6": "-2.748 2.650 -0.365"}, "largest_force_left_eV/Å": 0.009}, "electrons_in_r²SCAN": {"net_spin_μB": 0, "least_gap_within_one_spin_at_the_k_point_eV": 3.75, "energies_of_other_net_spins_above_it_unrelaxed_eV": {"2 μB": 3.85}}, "top_of_the_host's_phonon_bands_in_r²SCAN": "820 cm⁻¹, from the force constants of a perfect cell of 144 sites. Those lack the long-range field of the longest longitudinal optical waves, which may lie higher, or in a gap. Without that field a gap among the optical bands can also close, and a mode in it then isn't listed.", "local_modes": [{"r²SCAN_wavenumber_cm⁻¹": 947, "degeneracy": 1, "lies": "15% above the host's phonon bands", "motion": "It mainly stretches O#2–Si#1.", "shares_of_its_kinetic_energy": {"O#2": 0.73, "Si#1": 0.18, "O#5": 0.04}, "moves_for_a_longest_of_1": {"Si#1": "-0.28 0.23 -0.12", "O#2": "0.74 -0.67 0.03", "O#5": "-0.06 0.12 0.19"}, "changes_of_bonds_with_those_moves": {"Si#1–O#2": 1.36, "Si#1–O#3": -0.12, "Si#1–O#5": 0.25}, "isotopes_in_r²SCAN": [{"change": "³⁰Si in place of ²⁸Si at Si#1", "wavenumber_cm⁻¹": 942, "shift_cm⁻¹": -5.6}, {"change": "¹⁸O in place of ¹⁶O at O#2", "wavenumber_cm⁻¹": 909, "shift_cm⁻¹": -38.5}], "by_method_cm⁻¹": {"r²SCAN": 947, "HSE06": 947, "PBEsol": 914, "RPBE": 929}, "methods'_range_as_%_of_their_mean": 3.5}, {"r²SCAN_wavenumber_cm⁻¹": 865, "degeneracy": 1, "lies": "5% above the host's phonon bands, but so near them that the longest longitudinal optical waves, which the cell lacks, may reach it", "motion": "It mainly stretches O#3–Si#1.", "shares_of_its_kinetic_energy": {"O#3": 0.59, "Si#1": 0.24, "O#5": 0.05}, "moves_for_a_longest_of_1": {"Si#1": "-0.14 -0.44 0.11", "O#2": "0.05 -0.05 -0.02", "O#3": "0.28 0.78 -0.55", "O#4": "0.04 0.06 0.02", "O#5": "-0.06 0.13 0.24"}, "changes_of_bonds_with_those_moves": {"Si#1–O#2": -0.12, "Si#1–O#3": 1.46, "Si#1–O#4": -0.32, "Si#1–O#5": 0.32}, "isotopes_in_r²SCAN": [{"change": "³⁰Si in place of ²⁸Si at Si#1", "wavenumber_cm⁻¹": 859, "shift_cm⁻¹": -6.7}, {"change": "¹⁸O in place of ¹⁶O at O#3", "wavenumber_cm⁻¹": 838, "shift_cm⁻¹": -26.9}], "by_method_cm⁻¹": {"r²SCAN": 865, "HSE06": 872, "PBEsol": 831, "RPBE": 837}, "methods'_range_as_%_of_their_mean": 4.8}], "light_atoms_in_r²SCAN": [{"atom": "Si#1", "neighbours_Å": {"O#2": 1.641, "O#3": 1.659, "O#4": 1.693, "O#5": 1.716}, "principal_axes": [{"axis": "0.58 -0.57 0.58", "force_constant_eV/Å²": 40.8, "own_wavenumber_cm⁻¹": 630, "quartiles_cm⁻¹": [370, 540, 780]}, {"axis": "0.44 0.82 0.37", "force_constant_eV/Å²": 37.1, "own_wavenumber_cm⁻¹": 601, "quartiles_cm⁻¹": [330, 540, 770]}, {"axis": "0.69 -0.04 -0.73", "force_constant_eV/Å²": 26.2, "own_wavenumber_cm⁻¹": 505, "quartiles_cm⁻¹": [270, 420, 640]}]}], "bonds_by_method_Å": {"mean from Si#1 to O#2, O#3 and O#4": {"r²SCAN": 1.664, "HSE06": 1.66, "PBEsol": 1.679, "RPBE": 1.679}}, "host_crystal": {"primitive_cell_Å": ["5.1136 0.0000 -0.0068", "0.0000 5.1816 0.0000", "-0.8647 0.0000 5.2237"], "supercell_matrices": {"96 sites": [[0, 0, -2], [2, 0, 1], [-1, -2, 0]]}}, "run_times": ["r²SCAN relaxation, force constants and local modes, in VASP, in the small cell (96 atoms): 3,859 s on 16 vCPUs (Intel Xeon).", "HSE06 relaxation and displacements, in VASP, in the small cell (96 atoms): 6,535 s on 32 vCPUs (Intel Xeon).", "PBEsol relaxation and displacements, in VASP, in the small cell (96 atoms): 1,343 s on 16 vCPUs (AMD EPYC).", "RPBE relaxation and displacements, in VASP, in the small cell (96 atoms): 1,160 s on 16 vCPUs (AMD EPYC).", "r²SCAN single point at another spin, in VASP, in the small cell (96 atoms): 179 s on 32 vCPUs (AMD EPYC)."]}